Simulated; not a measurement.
{"formula": "RaAg2O4", "space_group": "I4_1/a", "property": "orbital make-up of the electronic states", "method": {"name": "r²SCAN, with Löwdin's projections of the states", "program": "our DFT code", "known_error": "In our tests on 61 crystals, our DFT code and VASP agreed within 0.05 eV on a centre and 1 point on a share nine times in ten, but another choice of orbitals often changes a share by 10 to 60% of itself, and typically moves a centre by 0.1 eV, or by 0.3 for an early metal's d and 0.7 for a metal's p."}, "notes": ["Our DFT code projects the states on free atoms' orbitals, made orthogonal by Löwdin's method, and our own script averages over energy, so counts and shares are approximate.", "A shell's centre is the mean energy of the middle 80% of its filled states, over all its element's atoms, and its marks are the means around their 10% and 90% points. Its count includes its share of the bonds, so a formally empty shell has one too.", "What a shell has below the lowest energy that is counted, as in the 2s bands of N, O and F, is left out, so its count can be short.", "Energies are from the valence-band top, and states are counted down to −12 eV. A shell may have gaps between its marks, so its centre is a mean and needn't be a level. Weight in a distant band can pull a mark far out, and the centre too.", "The shares of the highest filled and the lowest empty state are means over any states that are degenerate with them. Those within 0.3 eV can differ, since a flatter band nearby can outweigh that state.", "The rest of the states lies in shells that aren't named, such as most elements' outer s, or in no orbital, as between the atoms. Most metals' empty p shells aren't projected on, so their neighbours' counts and shares take in part of that weight.", "The empty d shell of Ra is projected on for the shares, and not for the counts.", "The d shell of Ra is wide enough to take in part of the neighbours' states, so its weight in the filled states can be too high.", "The values leave out spin–orbit coupling.", "The remaining notes are on the crystal's structure and ground state.", "Nearly all the compounds of Ra from which the hull is built are copies of like elements' compounds, so a missing competing phase is likelier than usual.", "In our tests on oxides and fluorides of Cu or Ag that is beyond divalent, the gap in r²SCAN was typically 45 to 65% narrower than HSE06's, which may itself be too wide."], "structure": {"origin_choice": 2, "cell": {"a": 6.552, "c": 10.309}, "sites": [["Ag", "8c", 0, 0, 0], ["Ra", "4b", 0, 0.25, 0.625], ["O", "16f", 0.1424, 0.0087, 0.8281]], "relaxed_in": "r²SCAN", "starting_structure": "a guess, made by putting other elements into another crystal's structure, with its cell estimated from like compounds, by learned potentials and a fit to DFT's volumes"}, "values": {"filled_shells": {"Ag 4d": {"electrons_per_atom": 9.1, "centre_eV": -4.1, "lower_mark_eV": -5.8, "upper_mark_eV": -1.5}, "O 2p": {"electrons_per_atom": 5.0, "centre_eV": -2.11, "lower_mark_eV": -5.6, "upper_mark_eV": -0.3}}, "shares_within_0.3_eV_of_the_valence_band_top_percent": {"O 2p": 78, "Ag 4d": 17, "Ra 6d": 2, "the rest": 4}, "shares_within_0.3_eV_of_the_conduction_band_bottom_percent": {"O 2p": 56, "Ag 4d": 34, "Ra 6d": 4, "the rest": 6}, "shares_of_the_highest_filled_state_percent": {"O 2p": 73, "Ag 4d": 20, "Ra 6d": 2, "the rest": 4}, "shares_of_the_lowest_empty_state_percent": {"O 2p": 56, "Ag 4d": 34, "Ra 6d": 3, "the rest": 7}}, "ground_state": {"method": "r²SCAN", "program": "our DFT code", "energy_above_hull_meV_per_atom": 0, "magnetic_order": "none"}, "run_times": {"this_property": ["Our DFT code, r²SCAN single point with density of states, 2 runs (14 atoms, 5×5×5 k-mesh, 11×11×11 k-mesh for the density of states): 26 to 38 s each on 16 vCPUs (Intel Xeon).", "Of these, the runs added for the analysis of the shells (methods run: r²SCAN) used 10 vCPU-minutes.", "Of these, the runs added for the analysis of the band edges (methods run: r²SCAN) used 6.9 vCPU-minutes.", "A calculation may also rest on runs that weren't added for it."]}}